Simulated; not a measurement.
{"material": "Cmcm NiB(010) on F-43m CdSe(110)", "family": "metals on semiconductors and insulators", "design": {"substrate": "CdSe F-43m", "film": "NiB", "fit": 1}, "method": "One abrupt interface between two stoichiometric slabs in vacuum, at 0 K, with the film strained to the substrate. Indices are on the axes of each space group's standard setting. Each crystal was relaxed beforehand in r²SCAN+rVV10 in VASP. The learned potential PET-MAD ranked its faces and endings, and with D3 chose the arrangement, and but for magnetic metals and some other magnets set the film's thinning and inner displacements and each slab's far face, which DFT holds as they are. r²SCAN+rVV10 in our DFT code (PAW, 480 eV, dipole correction) relaxed up to 6 Å on each side of the interface, and the same atoms of each slab alone, for up to three pairs of endings. The values are those of the pair with the highest work of separation less the cost of its two cuts, which is the potential's less what the bare slabs gain in DFT. Band edges are those of the unstrained bulk crystals in HSE06, plus any spin–orbit shift from r²SCAN in VASP, lined up by the atoms' potentials in each slab's middle, and followed to the interface along any field there.", "check_against_measurements": {"summary": "The barriers were compared with published measurements on 249 pairs, whatever face was measured and with a pair's two barriers related by its measured gap, and were 0.45 eV off for electrons and 0.53 for holes (root mean square), with the largest misses on wide gaps. Their differences between two substrates under one metal beat predicting none, though for electrons only narrowly without the gaps of over 5 eV, but those between two metals on one substrate didn't: they were 0.44 eV off against 0.38, though 70% of those measured at 0.2 eV or more had the right sign. The works were compared with those of 62 pairs, mostly from liquid drops on ceramics or glass and then raised by 28% (the median by which the solid metals' calculated surface energies exceed their liquids' measured surface tensions), and were 0.76 J/m² too high on average, most of all on nitrides, SiC and diamond, and their differences were worse than predicting none (1.04 against 0.54 J/m²). The dipole is unchecked. Where two metals' barriers were calculated to differ by 0.65 eV or more, the measured difference was typically a third of that, so a ranking of metals is the calculation's, and may not hold in real contacts. The 25 electron barriers that were calculated at 0.6 eV or less, with 1.5 eV or more for holes, were 0.5 eV too low on average. About a fifth of the library was added after this comparison: most of its magnets, ordered alloys and semimetals, every crystal of over 24 atoms, and those with Pr, Nd or a noble gas. Eleven electron barriers with those metals, seven of them Cr's, were then 0.77 eV off, or 0.43 without Cr on BN, which was 2.2 eV too low. Three more were stopped unfinished.", "properties": {"electron barrier": {"bar": "missed, with an error in a change of substrate of 0.63 eV, against a bar of 0.40 and 1.31 for predicting no change", "least_change_taken_as_resolved": "0.65 eV"}, "hole barrier": {"bar": "missed, with an error in a change of substrate of 0.80 eV, against a bar of 0.40 and 1.71 for predicting no change", "least_change_taken_as_resolved": "0.8 eV"}}, "failed": {"a barrier's change between two metals on one substrate": "an error of 0.44 eV, against a bar of 0.40 and 0.38 for predicting no change", "work of separation": "an error in a change of 1.04 J/m², against a bar of 0.45 and 0.54 for predicting no change"}}, "known_limit": "Against measurements of liquid metals on crystals with a gap, this method's works of separation did worse than predicting no change. They are those of ideal, clean faces, and can be many times the measured ones, above all on diamond, SiC and nitrides. Our DFT code often warns that a k-mesh, which is shifted off Γ, lacks the crystal's symmetry. For 107 bulk crystals with that warning, the HSE06 gaps were within 0.1 eV of VASP's. Its effect on the slabs is untested.", "warnings": ["Nothing tests how far the two crystals would react in time, or whether this interface could be grown. Other faces, endings or oxygen contents can give very different values."], "substrate": {"formula": "CdSe", "space_group": "F-43m", "lattice_lengths_A": [6.111, 6.111, 6.111], "face": "(110)", "cells_in_the_ending": 1, "outer_planes_before_relaxing": "CdSe, CdSe at 2.2 Å", "on_the_relaxed_bare_face": "each element's outermost atom lies at a depth of 0.0 Å for Se and 0.7 Å for Cd", "hse06_gap_eV": 1.39, "r2scan_rvv10_gap_without_spin_orbit_coupling_eV": 1.01, "spin_orbit_coupling_included": true, "bare_ionisation_energy_eV": 6.18, "bare_electron_affinity_eV": 4.79}, "film": {"formula": "NiB", "space_group": "Cmcm", "lattice_lengths_A": [2.908, 7.304, 2.959], "face": "(010)", "cells_in_the_ending": 1, "outer_planes_before_relaxing": "Ni, B at 0.6 Å, B at 1.6 Å, Ni at 2.1 Å", "on_the_relaxed_bare_face": "each element's outermost atom lies at a depth of 0.0 Å for Ni and 0.4 Å for B", "note": "The lattice lengths are the unstrained crystal's, and the bare levels the strained film's.", "bare_work_function_eV": 5.18}, "fit": "6 cells of NiB(010) on 2 of CdSe(110), with [001] along [001], in 52.8 Å² and 116 atoms; the film is strained by +3.3% and −0.9% in the plane and −0.4% along its normal", "values": {"electron_barrier_eV": 0.33, "hole_barrier_eV": 1.06, "work_of_separation_J_per_m2": 0.96, "shortest_distance_across_A": 2.4, "interface_dipole_eV": 0.05}, "standard_errors": {}, "definitions": {"electron_barrier_eV": "The substrate's conduction edge less the Fermi level.", "hole_barrier_eV": "The Fermi level less the substrate's valence edge.", "work_of_separation_J_per_m2": "The energy to part the interface into two relaxed slabs, with the film still strained.", "shortest_distance_across_A": "The shortest distance between an atom of the substrate and one of the film.", "interface_dipole_eV": "How far joining raises the film's levels against the substrate's, from where a common vacuum level puts them."}, "search": ["the learned potential PET-MAD, with D3's dispersion, relaxed 32 placings, and has a work of separation of 1.05 J/m² for this one", "CdSe ends, before relaxing and in one cell of its face, in CdSe, CdSe at 2.2 Å", "NiB ends, before relaxing and in one cell of its face, in Ni, B at 0.6 Å, B at 1.6 Å, Ni at 2.1 Å"], "other_endings": [], "bonding": "shortest distance across 2.40 Å (Ni–Se, the film's atom first); contacts within 1.17 times their covalent radii and 0.7 Å of both atoms' shortest: Ni–Se 5.7 per nm² at 2.40–2.52 Å, B–Cd 3.8 per nm² at 2.59 Å, Ni–Cd 7.6 per nm² at 2.66–2.89 Å", "structure": {"cell_A": [[0.0, 6.111, 0.0], [-8.642, 0.0, 0.0], [0.0, 0.0, 46.08]], "symbols": "Cd Se Cd Se Cd Se Cd Se Cd Se Cd Se Cd Se Cd Se Cd Se Cd Se Cd Se Cd Se Cd Se Cd Se Cd Se Cd Se Cd Se Cd Se Cd Se Cd Se Cd Se Cd Se Ni B B Ni Ni B B Ni Ni B B Ni Ni B B Ni Ni B B Ni Ni B B Ni Ni B B Ni Ni B B Ni Ni B B Ni Ni B B Ni Ni B B Ni Ni B B Ni Ni B B Ni Ni B B Ni Ni B B Ni Ni B B Ni Ni B B Ni Ni B B Ni", "substrate_atoms": 44, "positions_from_the_learned_potential_A": [[-4.32, 0.48, 7.24], [-2.15, 1.69, 6.51], [-2.16, 3.07, 8.73], [-4.32, 4.6, 8.9], [-4.32, 0.04, 11.06], [-2.16, 1.57, 10.97], [-2.16, 3.06, 13.16], [-4.32, 4.58, 13.16], [-4.32, 0.0, 15.33], [-2.16, 1.53, 15.33], [-2.16, 3.06, 17.49], [-4.32, 4.58, 17.49], [-4.32, 0.0, 19.65], [-2.16, 1.53, 19.65], [-2.16, 3.06, 21.81], [-4.32, 4.58, 21.81], [-4.36, 0.01, 23.96], [-2.17, 1.49, 23.92], [-2.17, 3.14, 25.96], [-4.37, 4.56, 26.1], [-4.17, 5.88, 28.34], [-2.19, 1.46, 27.97], [-8.64, 0.48, 7.24], [-6.48, 1.69, 6.51], [-6.48, 3.07, 8.73], [-8.64, 4.6, 8.9], [-8.64, 0.04, 11.06], [-6.48, 1.57, 10.97], [-6.48, 3.06, 13.16], [0.0, 4.58, 13.16], [0.0, 0.0, 15.33], [-6.48, 1.53, 15.33], [-6.48, 3.06, 17.49], [0.0, 4.58, 17.49], [0.0, 0.0, 19.65], [-6.48, 1.53, 19.65], [-6.48, 3.06, 21.81], [0.0, 4.58, 21.81], [-8.62, 0.01, 23.96], [-6.49, 1.55, 23.99], [-6.5, 3.03, 26.2], [-8.62, 4.56, 26.1], [-0.2, 5.88, 28.34], [-6.51, 1.38, 28.26], [-7.94, 0.01, 39.57], [-6.51, 1.54, 39.16], [-6.51, 0.01, 38.15], [-5.07, 1.53, 37.55], [-6.51, 0.01, 36.06], [-5.07, 1.54, 35.5], [-5.06, 0.01, 34.53], [-6.51, 1.53, 33.97], [-7.97, 0.03, 32.48], [-6.51, 1.53, 31.91], [-6.51, 0.0, 30.98], [-5.14, 1.57, 30.39], [-7.94, 3.06, 39.57], [-6.51, 4.59, 39.16], [-6.51, 3.06, 38.15], [-5.07, 4.59, 37.55], [-6.51, 3.06, 36.06], [-5.07, 4.59, 35.5], [-5.06, 3.06, 34.53], [-6.51, 4.59, 33.97], [-7.96, 3.05, 32.48], [-6.51, 4.59, 31.9], [-6.51, 3.08, 30.94], [-5.06, 4.58, 30.49], [-2.18, 0.01, 39.57], [-0.75, 1.54, 39.16], [-0.74, 0.01, 38.15], [-7.95, 1.53, 37.55], [-0.75, 0.01, 36.06], [-7.95, 1.54, 35.5], [-7.96, 0.01, 34.53], [-0.75, 1.53, 33.95], [-2.18, 0.04, 32.43], [-0.73, 1.53, 31.81], [-0.73, 0.01, 30.86], [-7.88, 1.58, 30.38], [-2.18, 3.06, 39.57], [-0.75, 4.59, 39.16], [-0.74, 3.06, 38.15], [-7.95, 4.59, 37.55], [-0.75, 3.06, 36.06], [-7.95, 4.59, 35.5], [-7.95, 3.06, 34.53], [-0.76, 4.59, 33.95], [-2.18, 3.03, 32.46], [-0.77, 4.6, 31.88], [-0.73, 3.08, 30.88], [-7.95, 4.57, 30.49], [-5.06, 0.01, 39.57], [-3.63, 1.54, 39.16], [-3.62, 0.01, 38.15], [-2.19, 1.53, 37.55], [-3.63, 0.01, 36.06], [-2.19, 1.54, 35.5], [-2.19, 0.01, 34.51], [-3.62, 1.54, 33.95], [-5.04, 0.03, 32.48], [-3.64, 1.53, 31.81], [-3.64, 0.01, 30.86], [-2.19, 1.68, 30.35], [-5.06, 3.06, 39.57], [-3.63, 4.59, 39.16], [-3.62, 3.06, 38.15], [-2.19, 4.59, 37.55], [-3.63, 3.06, 36.06], [-2.19, 4.59, 35.5], [-2.19, 3.06, 34.51], [-3.61, 4.59, 33.95], [-5.05, 3.05, 32.48], [-3.61, 4.6, 31.89], [-3.65, 3.08, 30.88], [-2.19, 4.58, 30.45]], "relaxed_positions_A": [[-4.32, 0.48, 7.24], [-2.15, 1.69, 6.51], [-2.16, 3.07, 8.73], [-4.32, 4.6, 8.9], [-4.32, 0.04, 11.06], [-2.16, 1.57, 10.97], [-2.16, 3.06, 13.16], [-4.32, 4.58, 13.16], [-4.32, 0.0, 15.33], [-2.16, 1.53, 15.33], [-2.16, 3.06, 17.49], [-4.32, 4.58, 17.49], [-4.32, 0.0, 19.65], [-2.16, 1.53, 19.65], [-2.16, 3.06, 21.81], [-4.32, 4.58, 21.81], [-4.36, 0.02, 23.95], [-2.17, 1.49, 23.91], [-2.17, 3.14, 25.96], [-4.37, 4.56, 26.09], [-4.19, 5.87, 28.35], [-2.18, 1.45, 27.95], [-8.64, 0.48, 7.24], [-6.48, 1.69, 6.51], [-6.48, 3.07, 8.73], [-8.64, 4.6, 8.9], [-8.64, 0.04, 11.06], [-6.48, 1.57, 10.97], [-6.48, 3.06, 13.16], [0.0, 4.58, 13.16], [0.0, 0.0, 15.33], [-6.48, 1.53, 15.33], [-6.48, 3.06, 17.49], [0.0, 4.58, 17.49], [0.0, 0.0, 19.65], [-6.48, 1.53, 19.65], [-6.48, 3.06, 21.81], [0.0, 4.58, 21.81], [-8.62, 0.02, 23.95], [-6.49, 1.56, 24.0], [-6.5, 3.04, 26.22], [-8.62, 4.56, 26.09], [-0.18, 5.87, 28.35], [-6.5, 1.38, 28.27], [-7.94, 0.0, 39.6], [-6.51, 1.53, 39.19], [-6.5, 0.0, 38.19], [-5.07, 1.53, 37.58], [-6.51, 0.0, 36.09], [-5.07, 1.53, 35.53], [-5.06, 0.0, 34.55], [-6.51, 1.53, 33.96], [-7.97, 0.01, 32.5], [-6.51, 1.54, 31.93], [-6.51, -0.01, 30.99], [-5.15, 1.57, 30.39], [-7.94, 3.06, 39.6], [-6.51, 4.59, 39.19], [-6.5, 3.06, 38.19], [-5.07, 4.59, 37.58], [-6.51, 3.06, 36.09], [-5.07, 4.59, 35.53], [-5.06, 3.06, 34.55], [-6.51, 4.58, 33.97], [-7.96, 3.05, 32.49], [-6.51, 4.59, 31.93], [-6.51, 3.09, 30.94], [-5.07, 4.58, 30.51], [-2.18, 0.0, 39.6], [-0.74, 1.53, 39.19], [-0.74, 0.0, 38.19], [-7.95, 1.53, 37.58], [-0.75, 0.0, 36.09], [-7.95, 1.53, 35.53], [-7.95, 0.0, 34.55], [-0.75, 1.53, 33.95], [-2.19, 0.02, 32.45], [-0.74, 1.53, 31.81], [-0.72, 0.01, 30.87], [-7.86, 1.57, 30.39], [-2.18, 3.06, 39.6], [-0.74, 4.59, 39.19], [-0.74, 3.06, 38.19], [-7.95, 4.59, 37.58], [-0.75, 3.06, 36.09], [-7.95, 4.59, 35.53], [-7.95, 3.06, 34.55], [-0.76, 4.58, 33.96], [-2.19, 3.04, 32.46], [-0.77, 4.6, 31.89], [-0.73, 3.08, 30.88], [-7.94, 4.58, 30.51], [-5.06, 0.0, 39.6], [-3.63, 1.53, 39.19], [-3.62, 0.0, 38.19], [-2.19, 1.53, 37.58], [-3.63, 0.0, 36.09], [-2.19, 1.53, 35.53], [-2.19, 0.01, 34.53], [-3.62, 1.53, 33.95], [-5.05, 0.01, 32.5], [-3.64, 1.53, 31.81], [-3.65, 0.01, 30.87], [-2.19, 1.68, 30.33], [-5.06, 3.06, 39.6], [-3.63, 4.59, 39.19], [-3.62, 3.06, 38.19], [-2.19, 4.59, 37.58], [-3.63, 3.06, 36.09], [-2.19, 4.59, 35.53], [-2.19, 3.05, 34.53], [-3.61, 4.58, 33.96], [-5.06, 3.05, 32.49], [-3.6, 4.6, 31.89], [-3.64, 3.08, 30.87], [-2.19, 4.59, 30.43]], "largest_force_eV_per_A": 0.014}, "run_times": ["structure search with the learned potential PET-MAD and D3 (116 atoms): 123 s on 16 vCPUs (AMD EPYC).", "r²SCAN+rVV10 potentials and edges of a bulk crystal in our DFT code (2 atoms): 6 s on 16 vCPUs (Intel Xeon).", "HSE06 band edges of a bulk crystal in our DFT code (2 atoms): 11 s on 16 vCPUs (Intel Xeon).", "r²SCAN+rVV10 relaxation of a slab in our DFT code, 3 runs (44 to 116 atoms): 33 to 344 s each on 16 vCPUs (AMD EPYC).", "r²SCAN+rVV10 single point of a slab in our DFT code, 3 runs (44 to 116 atoms): 53 to 304 s each on 16 vCPUs (AMD EPYC, Intel Xeon)."]}